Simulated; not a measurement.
{"subject": "Segregation of Ni to the Σ9 (221)[1-10] symmetric tilt boundary of Ag (fcc)", "series": ["Guests at the Σ9 (221)[1-10] symmetric tilt boundary of Ag (fcc), in which the guest changes", "Ni at the grain boundaries of Ag (fcc), in which the boundary changes", "Ni at the Σ9 (221)[1-10] symmetric tilt boundary of fcc metals, in which the host changes"], "method": "Plane-wave PAW r²SCAN, at a cutoff of 480 eV, with no spin–orbit coupling, zero-point energy or entropy. The periodic cell has 120 sites and one guest for every 0.76 nm² of the boundary, 8.7 Å from its images. Its size is fixed, and its second boundary, whose atoms are held, is 14.0 Å away. The learned potential PET-MAD proposed forms at the boundary from 21 starts. r²SCAN relaxed 7 of those forms, mostly the likeliest to be lowest. The perfect crystal, in a cell of 108 sites, was searched likewise. The starts had the guest both on sites and in holes, and an atom that it replaces goes to the perfect crystal. A guest beside a vacancy wasn't tried, and a large one may lie lower there. Relaxations ran to 0.015 eV/Å, looser than the program's default, on 5 k-points with a Gaussian smearing of 0.25 eV. Each energy is a single point on 28 k-points, at a smearing of 0.15 eV, with a search for lower electronic states, extrapolated to no smearing. In those the program solves a few k-points and interpolates to the rest, which isn't its default, and the search's trials take a coarser mesh. The other cells' meshes are about as dense. The other methods are such single points on r²SCAN's lowest structures, scaled to their own volume of Ag: PBEsol (360 eV, lengths × 0.9869) and RPBE (360 eV, lengths × 1.0255). Neighbours are an element's atoms up to 1.25 times as far as its nearest. A segregation energy is a form's energy less that of the guest's lowest form in the perfect crystal, so a negative one means that the boundary binds it. Whether the guest would dissolve or precipitate isn't tested.", "known_errors": "In our tests on 14 cases in metals, twice the area moved the lowest segregation energy by 0.04 eV on average (6% of the mean size, and at most 0.20 eV), and the change in the work of separation by 0.05 eV on average (5% of the mean size, and at most 0.39 eV). Harder searches on other potentials found a form over 0.05 eV lower, in the bulk or at the boundary, in none of 40 random cases, and on the faces in 1 of 40.", "lab_check": "This sort missed its lab check, of segregation energies in metals. Differences between guests' enthalpies in one metal were off by 0.43 eV, or 139% of their measured size. The median of three of our higher-energy boundaries stood for a polycrystal. Ours is the lowest site's energy at 0 K, while a measurement is made hot, and averages over many sites.", "clean_boundary": {"method": "r²SCAN", "crystal": "fcc", "sigma": 9, "disorientation_deg": 38.94, "energy_J_m2": 0.464, "excess_volume_A": 0.3, "work_of_separation_J_m2": 1.58, "roomiest_hole_radius_A": 2.25, "roomiest_hole_radius_in_the_bulk_A": 2.05, "repeat_in_coincidence_cells": 1, "found_by": "A search of 3,319 trials on interatomic potentials, ranked by the learned PET-MAD, varied the grains' slide, the boundary's number of atoms and its repeat, at the crystal's composition. r²SCAN relaxed the lowest candidates, and this is the lowest of those that ended soundly, or the simplest that ties with it."}, "in_the_perfect_crystal": [{"form": "in place of Ag", "r²SCAN": {"site_without_the_guest": {"neighbours": "12 Ag at a mean 2.90 Å", "Voronoi_volume_A3": 17.3}, "guest_to_neighbours_A": {"Ag": [2.84, 2.84, 2.84, 2.84, 2.84, 2.84, 2.84, 2.84, 2.84, 2.84, 2.84, 2.84]}, "guest_Voronoi_volume_A3": 16.2, "largest_move_of_the_host_A": 0.06, "guest_Bader_charge_e": 0.05, "guest_Hirshfeld_moment_muB": 0.0}, "PBEsol": {"guest_Hirshfeld_moment_muB": 0.0}, "RPBE": {"guest_Hirshfeld_moment_muB": 0.0}}], "at_the_boundary": [{"form": "in place of Ag, 0.6 Å from the plane", "such_places_per_nm2": 7.91, "r²SCAN": {"site_without_the_guest": {"neighbours": "10 Ag at a mean 2.84 Å", "Voronoi_volume_A3": 17.9}, "guest_to_neighbours_A": {"Ag": [2.58, 2.67, 2.67, 2.68, 2.75, 2.75, 2.77, 2.78, 2.88, 2.88]}, "guest_Voronoi_volume_A3": 15.8, "largest_move_of_the_host_A": 0.23, "guest_Bader_charge_e": 0.02, "guest_Hirshfeld_moment_muB": 0.0, "segregation_energy_eV": -0.05}, "PBEsol": {"guest_Hirshfeld_moment_muB": 0.0}, "RPBE": {"guest_Hirshfeld_moment_muB": 0.0}}, {"form": "in place of Ag, 3.3 Å from the plane (the tightest site)", "such_places_per_nm2": 7.91, "r²SCAN": {"site_without_the_guest": {"neighbours": "12 Ag at a mean 2.90 Å", "Voronoi_volume_A3": 17.2}, "guest_to_neighbours_A": {"Ag": [2.75, 2.79, 2.81, 2.82, 2.82, 2.83, 2.85, 2.86, 2.86, 2.86, 2.88, 2.88]}, "guest_Voronoi_volume_A3": 16.1, "largest_move_of_the_host_A": 0.11, "guest_Bader_charge_e": 0.06, "guest_Hirshfeld_moment_muB": 0.0, "segregation_energy_eV": -0.01}}, {"form": "in place of Ag, 1.2 Å from the plane (the roomiest site)", "such_places_per_nm2": 7.91, "r²SCAN": {"site_without_the_guest": {"neighbours": "10 Ag at a mean 2.87 Å", "Voronoi_volume_A3": 18.8}, "guest_to_neighbours_A": {"Ag": [2.61, 2.65, 2.73, 2.74, 2.74, 2.75, 2.85, 2.85, 2.86, 2.86]}, "guest_Voronoi_volume_A3": 16.6, "largest_move_of_the_host_A": 0.28, "guest_Bader_charge_e": 0.05, "guest_Hirshfeld_moment_muB": 0.0, "segregation_energy_eV": 0.03}}, {"form": "in place of Ag, 3.9 Å from the plane", "such_places_per_nm2": 7.91, "r²SCAN": {"site_without_the_guest": {"neighbours": "12 Ag at a mean 2.91 Å", "Voronoi_volume_A3": 17.4}, "guest_to_neighbours_A": {"Ag": [2.77, 2.81, 2.82, 2.83, 2.83, 2.84, 2.86, 2.86, 2.86, 2.87, 2.89, 2.89]}, "guest_Voronoi_volume_A3": 16.2, "largest_move_of_the_host_A": 0.13, "guest_Bader_charge_e": 0.06, "guest_Hirshfeld_moment_muB": 0.0, "segregation_energy_eV": 0.04}}, {"form": "in place of Ag, 2.5 Å from the plane", "such_places_per_nm2": 7.91, "r²SCAN": {"site_without_the_guest": {"neighbours": "11 Ag at a mean 2.89 Å", "Voronoi_volume_A3": 18.2}, "guest_to_neighbours_A": {"Ag": [2.76, 2.76, 2.77, 2.77, 2.77, 2.82, 2.82, 2.82, 2.83, 2.88, 2.88]}, "guest_Voronoi_volume_A3": 16.6, "largest_move_of_the_host_A": 0.18, "guest_Bader_charge_e": 0.04, "guest_Hirshfeld_moment_muB": 0.0, "segregation_energy_eV": 0.06}}, {"form": "interstitial, 0.6 Å from the plane", "such_places_per_nm2": 7.91, "r²SCAN": {"nearest_site_of_the_clean_cell_A": 2.11, "guest_to_neighbours_A": {"Ag": [2.44, 2.5, 2.5, 2.54, 2.61, 2.61, 2.61, 2.62]}, "guest_Voronoi_volume_A3": 14.3, "largest_move_of_the_host_A": 0.33, "guest_Bader_charge_e": 0.01, "guest_Hirshfeld_moment_muB": 0.0, "segregation_energy_eV": 0.13}}], "lowest_form": {"segregation_energy_eV": {"r²SCAN": -0.05, "PBEsol": -0.05, "RPBE": -0.04}, "agreement": "In r²SCAN, PBEsol and RPBE the value is within 0.05 eV of zero."}, "cohesion": {"method": "The cell is parted at the weakest cut that was found for the clean boundary (others may be as weak) by 13 Å of vacuum, with a dipole correction, and relaxed. The change in the work of separation is the guest's energy on the faces less that in its lowest form at the boundary (Rice and Wang's measure), so a positive one strengthens it and a negative one embrittles it. This is ideal brittle parting, with no plasticity, and it matters only as far as the guest gathers there. r²SCAN relaxed 4 of the potential's forms on the faces.", "lab_check": "This sort passed its lab check, of the sign of a guest's effect on cohesion in metals. Most of those measurements are loose, and the size of the change is unchecked.", "with_the_guest_in_its_lowest_form_on_or_just_under_either_face": {"form": "in place of Ag, 2.7 Å beneath the outermost plane of a face", "r²SCAN": {"site_without_the_guest": {"neighbours": "12 Ag at a mean 2.90 Å", "Voronoi_volume_A3": 17.3}, "guest_to_neighbours_A": {"Ag": [2.66, 2.79, 2.81, 2.81, 2.85, 2.85, 2.85, 2.86, 2.88, 2.88, 2.9, 2.9]}, "guest_Voronoi_volume_A3": 16.1, "largest_move_of_the_host_A": 0.19, "guest_Bader_charge_e": 0.07, "guest_Hirshfeld_moment_muB": 0.0, "change_in_work_function_eV": -0.02, "segregation_energy_eV": 0.01}, "PBEsol": {"guest_Hirshfeld_moment_muB": 0.0}, "RPBE": {"guest_Hirshfeld_moment_muB": 0.0}, "change_in_work_of_separation_eV_per_guest": {"r²SCAN": 0.07, "PBEsol": 0.07, "RPBE": 0.05}, "at_this_coverage": {"r²SCAN": {"J_m2": 0.01, "percent_of_the_clean_work": 0.9}}, "agreement": "In r²SCAN and PBEsol it raises the work of separation of the boundary. In RPBE the value is within 0.05 eV of zero. They span 0.02 eV, or 29% of the largest."}, "with_the_guest_left_where_that_cut_finds_it": {"form": "in place of Ag, 0.3 Å beneath the outermost plane of a face", "r²SCAN": {"site_without_the_guest": {"neighbours": "7 Ag at a mean 2.85 Å"}, "guest_off_that_site_A": 0.31, "guest_to_neighbours_A": {"Ag": [2.57, 2.68, 2.69, 2.69, 2.7, 2.85, 2.85]}, "largest_move_of_the_host_A": 0.09, "guest_Bader_charge_e": 0.11, "guest_Hirshfeld_moment_muB": 0.95, "change_in_work_function_eV": 0.0, "segregation_energy_eV": 0.32}, "PBEsol": {"guest_Hirshfeld_moment_muB": 0.0}, "RPBE": {"guest_Hirshfeld_moment_muB": 0.02}, "change_in_work_of_separation_eV_per_guest": {"r²SCAN": 0.37, "PBEsol": 0.45, "RPBE": 0.41}, "at_this_coverage": {"r²SCAN": {"J_m2": 0.08, "percent_of_the_clean_work": 4.9}}, "agreement": "The methods agree on the sign. In r²SCAN, PBEsol and RPBE it raises the work of this parting, which isn't the easiest. They span 0.08 eV, or 18% of the largest."}}, "structure": {"about": "The lowest form at the boundary, relaxed in r²SCAN, in Å, from the guest outwards. The boundary is normal to z.", "cell": [[8.708, 0.0, 0.0], [0.0, 8.708, 0.0], [0.0, 0.0, 27.977]], "atoms": "Ni 0.00 0.00 0.00; Ag 0.02 1.97 1.68; Ag 0.00 -0.82 -2.54; Ag 1.42 -2.22 -0.45; Ag -1.42 -2.22 -0.45; Ag -1.41 1.58 -1.76; Ag 1.41 1.58 -1.76; Ag -1.41 -0.48 2.34; Ag 1.42 -0.48 2.34; Ag -2.87 0.08 0.04; Ag 2.88 0.08 0.05; Ag -2.90 -0.84 -2.60; Ag 2.91 -0.84 -2.59; Ag -2.89 2.04 1.90; Ag 2.92 2.04 1.90; Ag 0.01 3.99 -1.12; Ag 0.01 -2.82 3.19; Ag 0.01 1.01 4.47; Ag -1.44 -4.33 1.28; Ag 1.46 -4.33 1.28; Ag -1.44 -3.27 -3.19; Ag 1.46 -3.27 -3.19; Ag -1.44 0.61 -4.59; Ag 1.46 0.61 -4.59; Ag 0.01 3.01 -3.86; Ag 4.35 -2.27 -0.51; Ag -4.35 1.60 -1.84; Ag -4.35 -0.45 2.44; Ag -2.89 3.98 -1.13; Ag 2.90 3.97 -1.13; Ag -2.89 -2.80 3.19; Ag 2.91 -2.80 3.19; Ag -1.42 3.45 3.93; Ag 1.45 3.45 3.93; Ag -2.89 1.00 4.54; Ag 2.91 1.00 4.54; Ag 0.01 -1.83 -5.25; Ag -1.44 -1.38 5.22; Ag 1.46 -1.38 5.22; Ag -2.88 3.00 -3.87; Ag 2.90 3.00 -3.87; Ag -4.34 -4.32 1.28; Ag -2.89 -1.83 -5.27; Ag 2.91 -1.83 -5.27; Ag -4.35 -3.29 -3.21; Ag -4.35 0.61 -4.62; Ag -4.34 3.47 3.96; Ag -4.34 -1.39 5.24; Ag 0.01 2.05 -6.64; Ag 0.01 -3.79 5.96; Ag -1.43 2.47 6.60; Ag 1.46 2.47 6.60; Ag 0.02 0.05 7.27; Ag -1.44 -4.26 -5.93; Ag 1.46 -4.26 -5.93; Ag -1.44 -0.38 -7.32; Ag 1.46 -0.38 -7.32; Ag -2.89 2.05 -6.65; Ag 2.91 2.05 -6.65; Ag -2.88 -3.79 5.97; Ag 2.91 -3.79 5.97; Ag -2.89 0.05 7.29; Ag 2.92 0.05 7.29; Ag -4.34 2.47 6.62; Ag 0.02 -2.83 -7.97; Ag -1.43 -2.34 8.01; Ag 1.47 -2.34 8.01; Ag -4.34 -4.27 -5.94; Ag -4.34 -0.38 -7.33; Ag -2.89 -2.83 -7.98; Ag 2.92 -2.83 -7.98; Ag -4.34 -2.35 8.01; Ag 0.02 1.07 -9.39; Ag -1.43 3.48 -8.71; Ag 1.47 3.48 -8.71; Ag 0.02 3.94 8.67; Ag -1.43 1.50 9.33; Ag 1.47 1.50 9.33; Ag -2.88 1.07 -9.40; Ag 2.92 1.07 -9.40; Ag -2.88 3.94 8.68; Ag 2.92 3.94 8.68; Ag 0.02 -0.90 10.07; Ag -1.43 -1.39 -10.01; Ag 1.47 -1.39 -10.01; Ag -4.34 3.47 -8.72; Ag -4.34 1.50 9.34; Ag -2.88 -0.90 10.07; Ag 2.92 -0.90 10.07; Ag -4.33 -1.39 -10.01; Ag -1.43 -3.30 10.75; Ag 1.47 -3.30 10.75; Ag 0.02 -3.82 -10.76; Ag 0.02 2.95 11.36; Ag -2.88 -3.82 -10.77; Ag 2.92 -3.82 -10.77; Ag -1.43 2.52 -11.51; Ag 1.47 2.52 -11.51; Ag -4.33 -3.31 10.75; Ag 0.02 0.04 -12.09; Ag -2.88 2.95 11.37; Ag 2.92 2.95 11.37; Ag -1.43 0.52 12.12; Ag 1.47 0.52 12.12; Ag -2.88 0.04 -12.09; Ag 2.93 0.04 -12.09; Ag -4.33 2.52 -11.51; Ag -4.33 0.52 12.12; Ag -1.43 -2.31 -12.69; Ag 1.47 -2.31 -12.69; Ag 0.02 -1.83 12.86; Ag -2.88 -1.83 12.86; Ag 2.93 -1.83 12.86; Ag -4.33 -2.31 -12.69; Ag 0.02 2.05 -13.93; Ag -1.43 -4.31 13.44; Ag 1.47 -4.31 13.44; Ag -2.88 2.05 -13.93; Ag 2.93 2.05 -13.93; Ag -4.33 -4.31 13.44"}, "run_times": ["relaxations with the learned potential PET-MAD, which propose the guest's sites, 3 runs (108 to 120 atoms): 105 to 163 s each on 16 vCPUs (AMD EPYC).", "r²SCAN relaxation, 5 runs (108 to 120 atoms): 84 to 341 s each on 8 vCPUs (AMD EPYC).", "r²SCAN relaxation, in which at least one calculation stopped for want of memory: 371 s on 8 vCPUs (AMD EPYC).", "r²SCAN relaxation, 8 runs (109 to 120 atoms): 205 to 873 s each on 16 vCPUs (AMD EPYC, Intel Xeon).", "r²SCAN single point, with a search for lower electronic states, in the DFT code, 5 runs (108 to 120 atoms): 37 to 72 s each on one H100.", "PBEsol stresses of the perfect crystal, for its lattice, in the DFT code (1 atoms): 7 s on 16 vCPUs (AMD EPYC).", "PBEsol single point, with a search for lower electronic states, in the DFT code, 3 runs (108 to 120 atoms): 24 to 31 s each on one H100.", "PBEsol single point, with a search for lower electronic states, in the DFT code, 2 runs (108 to 120 atoms): 20 to 34 s each on one H200.", "RPBE stresses of the perfect crystal, for its lattice, in the DFT code (1 atoms): 5 s on 16 vCPUs (AMD EPYC).", "RPBE single point, with a search for lower electronic states, in the DFT code, 2 runs (108 atoms): 12 to 23 s each on one H100.", "r²SCAN relaxation, 2 runs (120 to 121 atoms): 19 to 25 s each on one H100.", "r²SCAN single point, with a search for lower electronic states, in the DFT code, 8 runs (120 to 121 atoms): 35 to 69 s each on one H200.", "PBEsol single point, with a search for lower electronic states, in the DFT code, 2 runs (120 atoms): 275 to 426 s each on 16 vCPUs (AMD EPYC).", "RPBE single point, with a search for lower electronic states, in the DFT code, 2 runs (120 atoms): 280 to 491 s each on 16 vCPUs (AMD EPYC).", "r²SCAN relaxation, 4 runs (120 atoms): 15 to 28 s each on one H200.", "RPBE single point, with a search for lower electronic states, in the DFT code, 3 runs (120 atoms): 21 to 45 s each on one H200."]}